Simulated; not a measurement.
{"property": "energy of slip along a plane", "host": "SiC", "host_structure": "zinc-blende", "slip": "slip by 1/2[1 -1 0] on (1 1 1), in the shuffle set", "condition": "+3% of normal strain", "series": ["The slip by 1/2[1 -1 0] on (1 1 1), in the shuffle set in zinc-blende SiC, by normal strain"], "definition": "It's the generalised stacking-fault energy: the excess over the perfect crystal, for each unit of area, as the crystal above a plane slips on that below. Its highest value is the unstable fault energy, and isn't a dislocation's Peierls barrier. On the straight path the atoms and the cell relax only along the normal. Its second half mirrors its first. On the free path they also relax sideways, at right angles to the vector. No atom relaxes along the vector, and the plane keeps its smallest cell, so a lower route may exist. The strain lies along the normal, with the plane's lattice held. Every functional's energy is at r²SCAN's constant normal stress, and counts the work done against that, which is most of the strain's effect, so their agreement on it says little.", "method": "r²SCAN, with plane waves and PAW, in a leaning periodic cell of 16 atoms with no vacuum, and one slip plane in its 21 Å. The learned potential PET-MAD mapped 121 shifts, up to 1.1 Å to either side of the straight path, in the unstrained neutral crystal. Its lowest route gave the free path's starts. The plane waves faded out smoothly about a cutoff of 390 eV, with Gaussian smearing of 0.05 eV, and energies are taken to zero width. It was relaxed on 9×9×1 k-points, and its energy is on 15×15×1. The DFT code's search for lower electronic states ran on each final structure, and included magnetic ones. HSE06, PBEsol and LDA repeated the highest points as single points on r²SCAN's structures, at 390, 390 and 390 eV. The structures were scaled by 1.000 for PBEsol and 0.994 for LDA, which brings the pure host to that functional's own volume. HSE06 took the coarser mesh, and its energies add r²SCAN's change from that to the finer one. There is no spin–orbit coupling, and no vibration or temperature. Neighbours are listed out to 2.30 Å, or to 1.22 times the nearest one's distance if that is more.", "known_errors": "The energy of slip hasn't been checked against measurements. Cells half as long again moved six curves' tops by 0.3% on average. A search on a wider grid, with about four times the points, found no lower unbroken path for any of 20 curves drawn at random. The effect of strain or of carriers hasn't been checked against measurements.", "geometry_r2SCAN": {"vector_in_the_printed_cells_ang": [1.54, -2.668, 0.0], "its_length_ang": 3.08, "gap_between_the_atomic_planes_ang": 1.933}, "straight_path": {"highest_energy_mJ_per_m2": {"r2SCAN": 3933, "HSE06": 4042, "PBEsol": 3539, "LDA": 3664}, "agreement": "The methods agree on the sign. They span 503, or 13% of their mean size.", "its_share_of_the_vector": 0.5, "steepest_slope_r2SCAN_GPa": 41.68, "curve_r2SCAN": {"share_of_the_vector": [0.083, 0.167, 0.25, 0.333, 0.417, 0.5], "energy_mJ_per_m2": [212, 829, 1767, 2819, 3638, 3933], "restoring_stress_GPa": [16.4, 31.15, 40.67, 38.91, 22.78, 0.0], "expansion_along_the_normal_ang": [0.0, 0.02, 0.05, 0.1, 0.16, 0.2], "gap_on_the_mesh_eV": [1.69, 1.57, 1.3, 1.01, 0.87, 1.02], "shortest_distance_across_the_plane_ang": ["Si–C 1.95", "Si–C 2.00", "Si–C 2.09", "Si–C 2.23", "Si–C 2.42", "Si–C 2.60"]}, "at_the_highest_point_r2SCAN": {"on_the_coarser_mesh_mJ_per_m2": 3933, "nearest_inequivalent_atoms": [{"element": "Si", "height_ang": -3.68, "neighbours_ang": "3 C at 1.894, 1 C at 1.952", "bader_charge_e": 2.84}, {"element": "C", "height_ang": -1.73, "neighbours_ang": "3 Si at 1.904, 1 Si at 1.952", "bader_charge_e": -2.79}, {"element": "Si", "height_ang": -1.05, "neighbours_ang": "3 C at 1.904", "bader_charge_e": 2.51}, {"element": "C", "height_ang": 1.05, "neighbours_ang": "3 Si at 1.887", "bader_charge_e": -2.57}, {"element": "Si", "height_ang": 1.68, "neighbours_ang": "3 C at 1.887, 1 C at 1.955", "bader_charge_e": 2.84}, {"element": "C", "height_ang": 3.63, "neighbours_ang": "3 Si at 1.893, 1 Si at 1.955", "bader_charge_e": -2.84}], "cell_ang": [[3.08, 0.0, 0.0], [1.54, 2.668, 0.0], [0.77, 0.445, 20.921]], "atoms_ang": ["C 4.621 2.668 0.870", "Si 1.540 0.889 1.521", "C 1.540 0.889 3.463", "Si 3.080 1.779 4.113", "C 3.080 1.779 6.055", "Si 4.621 2.668 6.706", "C 4.621 2.668 8.658", "Si 1.540 0.889 9.338", "C 3.851 2.223 11.428", "Si 0.770 0.445 12.060", "C 0.770 0.445 14.015", "Si 2.310 1.334 14.663", "C 2.310 1.334 16.606", "Si 3.851 2.223 17.256", "C 3.851 2.223 19.199", "Si 0.770 0.445 19.849"]}}, "free_path": {"highest_energy_mJ_per_m2": {"r2SCAN": 3682, "HSE06": 3750, "PBEsol": 3267, "LDA": 3380}, "agreement": "The methods agree on the sign. They span 483, or 14% of their mean size.", "its_share_of_the_vector": 0.5, "curve_r2SCAN": {"share_of_the_vector": [0.083, 0.167, 0.25, 0.333, 0.417, 0.5, 0.583, 0.667, 0.75, 0.833, 0.917], "energy_mJ_per_m2": [211, 818, 1721, 2706, 3435, 3682, 3435, 2706, 1721, 818, 211], "restoring_stress_GPa": [16.28, 30.36, 38.68, 35.71, 19.46, 0.0, -19.46, -35.71, -38.68, -30.36, -16.28], "expansion_along_the_normal_ang": [0.0, 0.02, 0.04, 0.07, 0.11, 0.13, 0.11, 0.07, 0.04, 0.02, 0.0], "move_to_the_side_ang": [-0.02, -0.07, -0.14, -0.24, -0.35, -0.41, -0.35, -0.24, -0.14, -0.07, -0.02], "gap_on_the_mesh_eV": [1.69, 1.55, 1.28, 1.06, 1.11, 1.11, 1.11, 1.06, 1.28, 1.55, 1.69], "shortest_distance_across_the_plane_ang": ["Si–C 1.95", "Si–C 1.99", "Si–C 2.08", "Si–C 2.21", "Si–C 2.39", "Si–C 2.57", "Si–C 2.39", "Si–C 2.21", "Si–C 2.08", "Si–C 1.99", "Si–C 1.95"]}, "at_the_highest_point_r2SCAN": {"on_the_coarser_mesh_mJ_per_m2": 3682, "nearest_inequivalent_atoms": [{"element": "Si", "height_ang": -3.64, "neighbours_ang": "3 C at 1.894, 1 C at 1.947", "bader_charge_e": 2.84}, {"element": "C", "height_ang": -1.69, "neighbours_ang": "1 Si at 1.873, 2 Si at 1.918, 1 Si at 1.947", "bader_charge_e": -2.8}, {"element": "Si", "height_ang": -1.01, "neighbours_ang": "1 C at 1.873, 2 C at 1.918", "bader_charge_e": 2.54}, {"element": "C", "height_ang": 1.01, "neighbours_ang": "1 Si at 1.879, 2 Si at 1.899", "bader_charge_e": -2.59}, {"element": "Si", "height_ang": 1.66, "neighbours_ang": "1 C at 1.879, 2 C at 1.899, 1 C at 1.949", "bader_charge_e": 2.84}, {"element": "C", "height_ang": 3.61, "neighbours_ang": "3 Si at 1.894, 1 Si at 1.949", "bader_charge_e": -2.84}], "cell_ang": [[3.08, 0.0, 0.0], [1.54, 2.668, 0.0], [0.415, 0.24, 20.857]], "atoms_ang": ["C 4.620 2.667 0.901", "Si 1.539 0.889 1.553", "C 1.539 0.889 3.494", "Si 3.079 1.778 4.145", "C 3.080 1.778 6.086", "Si 4.621 2.668 6.738", "C 4.580 2.644 8.684", "Si 1.472 0.850 9.359", "C 3.501 2.021 11.387", "Si 0.408 0.236 12.033", "C 0.414 0.239 13.982", "Si 1.954 1.128 14.633", "C 1.954 1.128 16.574", "Si 3.495 2.018 17.226", "C 3.494 2.017 19.166", "Si 0.414 0.239 19.818"]}}, "perfect_crystal_r2SCAN": {"space_group": "F-43m (216)", "unstrained_cell_to_which_the_indices_refer": {"a_ang": 4.356, "b_ang": 4.356, "c_ang": 4.356, "alpha": 90.0, "beta": 90.0, "gamma": 90.0}, "bulk_modulus_at_fixed_shape_and_sites_GPa": 227, "unstrained_gap_eV": 1.72, "stress_xx_yy_zz_GPa_tension_positive": [1.3, 1.3, 15.9], "atoms": [{"element": "C", "neighbours_ang": "3 Si at 1.896, 1 Si at 1.933", "bader_charge_e": -2.86}, {"element": "Si", "neighbours_ang": "3 C at 1.896, 1 C at 1.933", "bader_charge_e": 2.86}]}, "run_times": ["r²SCAN relaxation of the perfect crystal, in the DFT code (2 atoms): 8 s on 8 vCPUs (AMD EPYC).", "a search of paths of slip on the learned potential PET-MAD (10 atoms): 26 s on 16 vCPUs (Intel Xeon).", "r²SCAN single points of the perfect crystal, in the DFT code (16 atoms): 28 s on 8 vCPUs (AMD EPYC).", "r²SCAN relaxations and single points along a slip, in the DFT code, 3 runs (16 atoms): 58 to 522 s each on 16 vCPUs (Intel Xeon).", "HSE06 single points on r²SCAN's structures, in the DFT code (16 atoms): 78 s on 16 vCPUs (Intel Xeon).", "PBEsol search for the perfect crystal's volume, in the DFT code (2 atoms): 3 s on 8 vCPUs (AMD EPYC).", "PBEsol single points on r²SCAN's structures, in the DFT code (16 atoms): 18 s on 16 vCPUs (AMD EPYC).", "LDA search for the perfect crystal's volume, in the DFT code (2 atoms): 4 s on 8 vCPUs (AMD EPYC).", "LDA single points on r²SCAN's structures, in the DFT code (16 atoms): 17 s on 16 vCPUs (AMD EPYC)."]}